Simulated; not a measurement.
{"material": "R-3m KLaTe₂(01-12) on P6₃/mmc SrCuAs(11-20)", "family": "junctions of semiconductors and insulators", "design": {"substrate": "SrCuAs", "film": "KLaTe2", "fit": 1}, "method": "One abrupt interface between two stoichiometric slabs in vacuum, at 0 K, with the film strained to the substrate. Indices are on the axes of each space group's standard setting. Each crystal was relaxed beforehand in r²SCAN+rVV10 in VASP. The learned potential PET-MAD ranked its faces and endings, and with D3 chose the arrangement, and but for magnetic metals and some other magnets set the film's thinning and inner displacements and each slab's far face, which DFT holds as they are. r²SCAN+rVV10 in our DFT code (PAW, 480 eV, dipole correction) relaxed up to 6 Å on each side of the interface, and the same atoms of each slab alone, for up to three pairs of endings. The values are those of the pair with the highest work of separation less the cost of its two cuts, which is the potential's less what the bare slabs gain in DFT. Band edges are those of the unstrained bulk crystals in HSE06, plus any spin–orbit shift from r²SCAN in VASP, lined up by the atoms' potentials in each slab's middle, and followed to the interface along any field there.", "check_against_measurements": {"summary": "The valence offsets were compared with published measurements on 103 pairs, whatever face was measured, and the conduction offsets on 40, many of them derived from measured gaps. They were 0.91 and 0.93 eV off (root mean square). Half of the valence offsets were within 0.38 eV, but 19 missed by over 1 eV, and the worst by 3.9 eV. Sorted afterwards, those with a face that is said to be made neutral by a partly filled plane, or with a warning of a field, did no better than predicting no change, and those with a gap of over 6 eV were about 1.2 eV off. The work and the dipole are unchecked. About a fifth of the library was added after this comparison: most of its magnets, ordered alloys and semimetals, every crystal of over 24 atoms, and those with Pr, Nd or a noble gas.", "properties": {"valence offset": {"bar": "missed, with a mean error in a change of 0.92 eV, against a bar of 0.35 and 1.76 for predicting no change", "least_change_taken_as_resolved": "0.95 eV"}, "conduction offset": {"bar": "missed, with a mean error in a change of 0.70 eV, against a bar of 0.35 and 1.42 for predicting no change", "least_change_taken_as_resolved": "0.95 eV"}}}, "known_limit": "Our DFT code often warns that a k-mesh, which is shifted off Γ, lacks the crystal's symmetry. For 107 bulk crystals with that warning, the HSE06 gaps were within 0.1 eV of VASP's. Its effect on the slabs is untested.", "warnings": ["Nothing tests how far the two crystals would react in time, or whether this interface could be grown. Other faces, endings or oxygen contents can give very different values."], "caution": "Some of these results are doubtful; see the notes after them.", "substrate": {"formula": "SrCuAs", "space_group": "P6_3/mmc", "lattice_lengths_A": [4.242, 4.242, 8.512], "face": "(11-20)", "cells_in_the_ending": 1, "outer_planes_before_relaxing": "Sr₂Cu₂As₂, Sr₂Cu₂As₂ at 2.1 Å", "on_the_relaxed_bare_face": "each element's outermost atom lies at a depth of 0.0 Å for As, 0.0 Å for Sr and 0.3 Å for Cu", "hse06_gap_eV": 0.52, "r2scan_rvv10_gap_without_spin_orbit_coupling_eV": 0.11, "spin_orbit_coupling_included": true, "bare_ionisation_energy_eV": 3.35, "bare_electron_affinity_eV": 2.82}, "film": {"formula": "KLaTe2", "space_group": "R-3m", "lattice_lengths_A": [4.692, 4.692, 24.261], "face": "(01-12)", "cells_in_the_ending": 1, "outer_planes_before_relaxing": "Te, KLa at 1.8 Å (the cut goes through a plane of Te₂, and leaves it partly filled, with Te)", "on_the_relaxed_bare_face": "each element's outermost atom lies at a depth of 0.0 Å for Te, 1.7 Å for K and 1.7 Å for La", "note": "The lattice lengths are the unstrained crystal's, and the bare levels the strained film's.", "hse06_gap_eV": 1.96, "r2scan_rvv10_gap_without_spin_orbit_coupling_eV": 1.93, "spin_orbit_coupling_included": true, "bare_ionisation_energy_eV": 5.93, "bare_electron_affinity_eV": 3.98}, "fit": "3 cells of KLaTe₂(01-12) on 2 of SrCuAs(11-20), with [01-1-1] along [0001], in 125.1 Å² and 192 atoms; the film is strained by +4.4% and −0.2% in the plane and −1.6% along its normal", "values": {"valence_offset_eV": -1.15, "conduction_offset_eV": 0.28, "work_of_separation_J_per_m2": 0.88, "shortest_distance_across_A": 2.51, "interface_dipole_eV": 1.44, "alignment": "straddling (type I), with the lower conduction edge in SrCuAs and the higher valence edge in SrCuAs"}, "standard_errors": {}, "definitions": {"valence_offset_eV": "The film's valence edge less the substrate's.", "conduction_offset_eV": "The film's conduction edge less the substrate's.", "work_of_separation_J_per_m2": "The energy to part the interface into two relaxed slabs, with the film still strained.", "shortest_distance_across_A": "The shortest distance between an atom of the substrate and one of the film.", "interface_dipole_eV": "How far joining raises the film's levels against the substrate's, from where a common vacuum level puts them."}, "search": ["the learned potential PET-MAD, with D3's dispersion, relaxed 32 placings, and has a work of separation of 0.90 J/m² for this one", "SrCuAs ends, before relaxing and in one cell of its face, in Sr₂Cu₂As₂, Sr₂Cu₂As₂ at 2.1 Å", "KLaTe₂ ends, before relaxing and in one cell of its face, in Te, KLa at 1.8 Å (the cut goes through a plane of Te₂, and leaves it partly filled, with Te)"], "other_endings": [], "bonding": "shortest distance across 2.51 Å (Te–Cu, the film's atom first); contacts within 1.17 times their covalent radii and 0.7 Å of both atoms' shortest: Te–Cu 2.4 per nm² at 2.51–2.63 Å, La–As 2.4 per nm² at 3.01–3.18 Å, La–Cu 1.6 per nm² at 3.11–3.20 Å, Te–Sr 3.2 per nm² at 3.19–3.27 Å, K–As 1.6 per nm² at 3.45–3.69 Å", "structure": {"cell_A": [[0.0, 8.512, 0.0], [-14.695, 0.0, 0.0], [0.0, 0.0, 56.0]], "symbols": "Sr Sr Cu Cu As As Sr Sr Cu Cu As As Sr Sr Cu Cu As As Sr Sr Cu Cu As As Sr Sr Cu Cu As As Sr Sr Cu Cu As As Sr Sr Cu Cu As As Sr Sr Cu Cu As As Sr Sr Cu Cu As As Sr Sr Cu Cu As As Sr Sr Cu Cu As As Sr Sr Cu Cu As As Sr Sr Cu Cu As As Sr Sr Cu Cu As As Sr Sr Cu Cu As As Sr Sr Cu Cu As As Sr Sr Cu Cu As As Sr Sr Cu Cu As As Sr Sr Cu Cu As As Sr Sr Cu Cu As As Sr Sr Cu Cu As As Sr Sr Cu Cu As As Te K La Te Te K La Te Te K La Te Te K La Te Te K La Te Te K La Te Te K La Te Te K La Te Te K La Te Te K La Te Te K La Te Te K La Te Te K La Te Te K La Te Te K La Te", "substrate_atoms": 132, "positions_from_the_learned_potential_A": [[-14.69, 8.51, 7.33], [-14.69, 4.26, 7.33], [-2.76, 2.13, 7.65], [-4.59, 6.38, 7.65], [-2.3, 6.38, 7.29], [-5.05, 2.12, 7.29], [-3.68, 8.51, 9.45], [-3.67, 4.25, 9.46], [-6.07, 2.13, 9.45], [-1.27, 6.39, 9.45], [-6.16, 6.38, 9.42], [-1.18, 2.13, 9.42], [-0.0, 8.51, 11.57], [-14.69, 4.25, 11.57], [-2.45, 2.13, 11.55], [-4.89, 6.38, 11.56], [-2.44, 6.38, 11.58], [-4.9, 2.13, 11.57], [-3.67, 0.0, 13.67], [-3.67, 4.26, 13.67], [-6.12, 2.13, 13.67], [-1.22, 6.38, 13.67], [-6.12, 6.38, 13.67], [-1.22, 2.13, 13.67], [-0.0, 0.0, 15.79], [-0.0, 4.26, 15.79], [-2.45, 2.13, 15.79], [-4.9, 6.38, 15.79], [-2.45, 6.38, 15.79], [-4.9, 2.13, 15.79], [-3.67, 0.0, 17.91], [-3.67, 4.26, 17.91], [-6.12, 2.13, 17.91], [-1.22, 6.38, 17.91], [-6.12, 6.38, 17.91], [-1.22, 2.13, 17.91], [-0.0, 0.0, 20.03], [-0.0, 4.26, 20.03], [-2.45, 2.13, 20.03], [-4.9, 6.38, 20.03], [-2.45, 6.38, 20.03], [-4.9, 2.13, 20.03], [-3.67, 0.0, 22.15], [-3.67, 4.26, 22.15], [-6.12, 2.13, 22.15], [-1.22, 6.38, 22.15], [-6.12, 6.38, 22.15], [-1.22, 2.13, 22.15], [-14.69, 8.5, 24.24], [-14.69, 4.26, 24.24], [-2.46, 2.13, 24.27], [-4.9, 6.38, 24.24], [-2.45, 6.39, 24.26], [-4.9, 2.13, 24.24], [-3.7, 8.49, 26.37], [-3.7, 4.29, 26.39], [-6.09, 2.14, 26.37], [-1.25, 6.4, 26.38], [-6.14, 6.35, 26.34], [-1.17, 2.14, 26.37], [-7.22, 8.48, 28.42], [-7.39, 4.19, 28.49], [-2.68, 2.14, 28.17], [-4.72, 6.38, 28.31], [-2.39, 6.42, 28.55], [-4.96, 2.12, 28.51], [-7.34, 8.51, 7.33], [-7.35, 4.26, 7.33], [-10.11, 2.13, 7.65], [-11.94, 6.38, 7.65], [-9.64, 6.38, 7.29], [-12.39, 2.12, 7.29], [-11.02, 8.51, 9.45], [-11.02, 4.25, 9.46], [-13.42, 2.13, 9.45], [-8.62, 6.39, 9.45], [-13.51, 6.38, 9.42], [-8.53, 2.13, 9.42], [-7.35, 8.51, 11.57], [-7.35, 4.25, 11.57], [-9.8, 2.13, 11.55], [-12.24, 6.38, 11.56], [-9.79, 6.38, 11.58], [-12.25, 2.13, 11.57], [-11.02, 0.0, 13.67], [-11.02, 4.26, 13.67], [-13.47, 2.13, 13.67], [-8.57, 6.38, 13.67], [-13.47, 6.38, 13.67], [-8.57, 2.13, 13.67], [-7.35, 0.0, 15.79], [-7.35, 4.26, 15.79], [-9.8, 2.13, 15.79], [-12.25, 6.38, 15.79], [-9.8, 6.38, 15.79], [-12.25, 2.13, 15.79], [-11.02, 0.0, 17.91], [-11.02, 4.26, 17.91], [-13.47, 2.13, 17.91], [-8.57, 6.38, 17.91], [-13.47, 6.38, 17.91], [-8.57, 2.13, 17.91], [-7.35, 0.0, 20.03], [-7.35, 4.26, 20.03], [-9.8, 2.13, 20.03], [-12.25, 6.38, 20.03], [-9.8, 6.38, 20.03], [-12.25, 2.13, 20.03], [-11.02, 0.0, 22.15], [-11.02, 4.26, 22.15], [-13.47, 2.13, 22.15], [-8.57, 6.38, 22.15], [-13.47, 6.38, 22.15], [-8.57, 2.13, 22.15], [-7.35, 0.01, 24.26], [-7.35, 4.25, 24.26], [-9.8, 2.14, 24.26], [-12.23, 6.37, 24.25], [-9.79, 6.37, 24.28], [-12.24, 2.14, 24.26], [-11.03, 8.5, 26.33], [-11.01, 4.26, 26.45], [-13.43, 2.12, 26.38], [-8.6, 6.41, 26.44], [-13.48, 6.36, 26.34], [-8.57, 2.14, 26.36], [-0.08, 8.49, 28.45], [-14.69, 4.33, 28.41], [-9.9, 2.04, 28.41], [-12.21, 6.39, 28.42], [-9.81, 6.55, 28.6], [-12.33, 2.06, 28.56], [-5.55, 3.18, 48.71], [-0.65, 6.2, 46.99], [-3.1, 2.31, 47.02], [-0.65, 0.82, 45.23], [-3.1, 4.67, 44.96], [-3.1, 7.61, 43.22], [-0.65, 3.36, 43.22], [-3.1, 2.11, 41.41], [-5.55, 5.89, 41.23], [-0.65, 0.39, 39.43], [-3.1, 4.64, 39.42], [-0.65, 3.4, 37.62], [-3.1, 7.18, 37.44], [-3.1, 1.68, 35.63], [-0.65, 5.93, 35.63], [-3.09, 4.7, 33.68], [-5.31, 0.04, 33.7], [-0.42, 3.09, 32.18], [-3.02, 7.04, 31.58], [-13.56, 6.4, 30.62], [-10.45, 3.18, 48.71], [-5.55, 6.2, 46.99], [-8.0, 2.31, 47.02], [-5.55, 0.82, 45.23], [-8.0, 4.67, 44.96], [-8.0, 7.61, 43.22], [-5.55, 3.36, 43.22], [-8.0, 2.11, 41.41], [-10.45, 5.89, 41.23], [-5.55, 0.39, 39.43], [-8.0, 4.64, 39.42], [-5.55, 3.4, 37.62], [-8.0, 7.18, 37.44], [-8.0, 1.68, 35.63], [-5.55, 5.93, 35.63], [-7.98, 4.8, 33.8], [-10.6, 8.42, 33.61], [-5.43, 2.97, 31.8], [-7.87, 7.58, 32.35], [-5.9, 6.15, 30.5], [-0.65, 3.18, 48.71], [-10.45, 6.2, 46.99], [-12.9, 2.31, 47.02], [-10.45, 0.82, 45.23], [-12.9, 4.67, 44.96], [-12.9, 7.61, 43.22], [-10.45, 3.36, 43.22], [-12.9, 2.11, 41.41], [-0.65, 5.89, 41.23], [-10.45, 0.39, 39.43], [-12.9, 4.64, 39.42], [-10.45, 3.4, 37.62], [-12.9, 7.18, 37.44], [-12.9, 1.68, 35.63], [-10.45, 5.93, 35.63], [-12.89, 4.63, 34.1], [-0.96, 8.47, 33.45], [-10.83, 4.36, 31.37], [-11.24, 0.01, 30.44], [-8.57, 1.84, 30.66]], "relaxed_positions_A": [[-14.69, 8.51, 7.33], [-14.69, 4.26, 7.33], [-2.76, 2.13, 7.65], [-4.59, 6.38, 7.65], [-2.3, 6.38, 7.29], [-5.05, 2.12, 7.29], [-3.68, 8.51, 9.45], [-3.67, 4.25, 9.46], [-6.07, 2.13, 9.45], [-1.27, 6.39, 9.45], [-6.16, 6.38, 9.42], [-1.18, 2.13, 9.42], [-0.0, 8.51, 11.57], [-14.69, 4.25, 11.57], [-2.45, 2.13, 11.55], [-4.89, 6.38, 11.56], [-2.44, 6.38, 11.58], [-4.9, 2.13, 11.57], [-3.67, 0.0, 13.67], [-3.67, 4.26, 13.67], [-6.12, 2.13, 13.67], [-1.22, 6.38, 13.67], [-6.12, 6.38, 13.67], [-1.22, 2.13, 13.67], [0.0, 0.0, 15.79], [0.0, 4.26, 15.79], [-2.45, 2.13, 15.79], [-4.9, 6.38, 15.79], [-2.45, 6.38, 15.79], [-4.9, 2.13, 15.79], [-3.67, 0.0, 17.91], [-3.67, 4.26, 17.91], [-6.12, 2.13, 17.91], [-1.22, 6.38, 17.91], [-6.12, 6.38, 17.91], [-1.22, 2.13, 17.91], [0.0, 0.0, 20.03], [0.0, 4.26, 20.03], [-2.45, 2.13, 20.03], [-4.9, 6.38, 20.03], [-2.45, 6.38, 20.03], [-4.9, 2.13, 20.03], [-3.67, 0.0, 22.15], [-3.67, 4.26, 22.15], [-6.12, 2.13, 22.15], [-1.22, 6.38, 22.15], [-6.12, 6.38, 22.15], [-1.22, 2.13, 22.15], [-14.69, 8.5, 24.26], [-14.69, 4.27, 24.25], [-2.46, 2.13, 24.27], [-4.9, 6.38, 24.25], [-2.45, 6.39, 24.25], [-4.89, 2.13, 24.25], [-3.7, 8.48, 26.38], [-3.7, 4.29, 26.39], [-6.11, 2.14, 26.36], [-1.24, 6.4, 26.37], [-6.15, 6.35, 26.35], [-1.16, 2.14, 26.38], [-7.21, 8.48, 28.44], [-7.39, 4.19, 28.5], [-2.67, 2.14, 28.17], [-4.74, 6.37, 28.32], [-2.4, 6.43, 28.53], [-4.94, 2.13, 28.49], [-7.34, 8.51, 7.33], [-7.35, 4.26, 7.33], [-10.11, 2.13, 7.65], [-11.94, 6.38, 7.65], [-9.64, 6.38, 7.29], [-12.39, 2.12, 7.29], [-11.02, 8.51, 9.45], [-11.02, 4.25, 9.46], [-13.42, 2.13, 9.45], [-8.62, 6.39, 9.45], [-13.51, 6.38, 9.42], [-8.53, 2.13, 9.42], [-7.35, 8.51, 11.57], [-7.35, 4.25, 11.57], [-9.8, 2.13, 11.55], [-12.24, 6.38, 11.56], [-9.79, 6.38, 11.58], [-12.25, 2.13, 11.57], [-11.02, 0.0, 13.67], [-11.02, 4.26, 13.67], [-13.47, 2.13, 13.67], [-8.57, 6.38, 13.67], [-13.47, 6.38, 13.67], [-8.57, 2.13, 13.67], [-7.35, 0.0, 15.79], [-7.35, 4.26, 15.79], [-9.8, 2.13, 15.79], [-12.25, 6.38, 15.79], [-9.8, 6.38, 15.79], [-12.25, 2.13, 15.79], [-11.02, 0.0, 17.91], [-11.02, 4.26, 17.91], [-13.47, 2.13, 17.91], [-8.57, 6.38, 17.91], [-13.47, 6.38, 17.91], [-8.57, 2.13, 17.91], [-7.35, 0.0, 20.03], [-7.35, 4.26, 20.03], [-9.8, 2.13, 20.03], [-12.25, 6.38, 20.03], [-9.8, 6.38, 20.03], [-12.25, 2.13, 20.03], [-11.02, 0.0, 22.15], [-11.02, 4.26, 22.15], [-13.47, 2.13, 22.15], [-8.57, 6.38, 22.15], [-13.47, 6.38, 22.15], [-8.57, 2.13, 22.15], [-7.35, 0.0, 24.27], [-7.35, 4.26, 24.27], [-9.8, 2.14, 24.26], [-12.23, 6.36, 24.25], [-9.79, 6.37, 24.28], [-12.24, 2.14, 24.26], [-11.03, 8.5, 26.33], [-11.02, 4.26, 26.45], [-13.44, 2.12, 26.38], [-8.6, 6.41, 26.44], [-13.48, 6.36, 26.34], [-8.58, 2.14, 26.37], [-0.09, 8.49, 28.46], [-14.71, 4.33, 28.43], [-9.9, 2.05, 28.4], [-12.22, 6.39, 28.41], [-9.8, 6.55, 28.59], [-12.33, 2.06, 28.54], [-5.55, 3.19, 48.74], [-0.65, 6.21, 47.01], [-3.1, 2.31, 47.04], [-0.65, 0.82, 45.26], [-3.1, 4.68, 44.98], [-3.1, 7.62, 43.24], [-0.65, 3.36, 43.24], [-3.1, 2.12, 41.44], [-5.55, 5.9, 41.25], [-0.65, 0.4, 39.45], [-3.1, 4.65, 39.45], [-0.65, 3.41, 37.65], [-3.1, 7.18, 37.46], [-3.1, 1.69, 35.66], [-0.65, 5.94, 35.66], [-3.09, 4.71, 33.71], [-5.31, 0.06, 33.73], [-0.42, 3.06, 32.22], [-3.03, 7.06, 31.59], [-13.55, 6.39, 30.65], [-10.44, 3.19, 48.74], [-5.55, 6.21, 47.01], [-8.0, 2.31, 47.04], [-5.55, 0.82, 45.26], [-8.0, 4.68, 44.98], [-8.0, 7.62, 43.24], [-5.55, 3.36, 43.24], [-7.99, 2.12, 41.44], [-10.44, 5.9, 41.25], [-5.55, 0.4, 39.45], [-7.99, 4.65, 39.45], [-5.55, 3.41, 37.65], [-7.99, 7.18, 37.46], [-8.0, 1.69, 35.66], [-5.55, 5.94, 35.66], [-7.99, 4.79, 33.84], [-10.62, 8.43, 33.63], [-5.41, 2.96, 31.8], [-7.88, 7.58, 32.39], [-5.9, 6.14, 30.53], [-0.65, 3.19, 48.74], [-10.44, 6.21, 47.01], [-12.89, 2.31, 47.04], [-10.45, 0.82, 45.26], [-12.9, 4.68, 44.98], [-12.89, 7.62, 43.24], [-10.44, 3.36, 43.24], [-12.89, 2.12, 41.44], [-0.65, 5.9, 41.25], [-10.44, 0.4, 39.45], [-12.89, 4.65, 39.45], [-10.44, 3.41, 37.65], [-12.89, 7.18, 37.46], [-12.89, 1.69, 35.66], [-10.44, 5.94, 35.66], [-12.88, 4.64, 34.12], [-0.96, 8.46, 33.47], [-10.84, 4.36, 31.38], [-11.25, 0.01, 30.46], [-8.59, 1.86, 30.68]], "largest_force_eV_per_A": 0.025}, "notes_on_the_results": {"warnings": ["KLaTe₂'s bare levels, and so the dipole, are those of its partly filled plane, and may be far from a real surface's. So may the line-up, where the crystals hardly bond.", "The joined cell has rearranged, moving an atom of Te in KLaTe₂ by 4.8 Å, and another search could end elsewhere."]}, "run_times": ["structure search with the learned potential PET-MAD and D3 (192 atoms): 449 s on 16 vCPUs (AMD EPYC).", "r²SCAN+rVV10 potentials and edges of a bulk crystal in our DFT code, 2 runs (4 to 6 atoms): 5 to 8 s each on 16 vCPUs (AMD EPYC).", "HSE06 band edges of a bulk crystal in our DFT code, 2 runs (4 to 6 atoms): 9 to 10 s each on 16 vCPUs (AMD EPYC).", "r²SCAN+rVV10 relaxation of a slab in our DFT code, 3 runs (60 to 192 atoms): 63 to 736 s each on 16 vCPUs (AMD EPYC).", "r²SCAN+rVV10 single point of a slab in our DFT code (192 atoms): 362 s on 60 vCPUs (Intel Xeon).", "r²SCAN+rVV10 single point of a slab in our DFT code, 2 runs (60 to 132 atoms): 60 to 177 s each on 16 vCPUs (AMD EPYC)."]}